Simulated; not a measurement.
{"material": "P-3m1 ZrS₂(0001) on I4/mmm Rb₂CaH₄(001)", "family": "junctions of semiconductors and insulators", "design": {"substrate": "Rb2CaH4", "film": "ZrS2", "fit": 1}, "method": "One abrupt interface between two stoichiometric slabs in vacuum, at 0 K, with the film strained to the substrate. Indices are on the axes of each space group's standard setting. Each crystal was relaxed beforehand in r²SCAN+rVV10 in VASP. The learned potential PET-MAD ranked its faces and endings, and with D3 chose the arrangement, and but for magnetic metals and some other magnets set the film's thinning and inner displacements and each slab's far face, which DFT holds as they are. r²SCAN+rVV10 in our DFT code (PAW, 480 eV, dipole correction) relaxed up to 6 Å on each side of the interface, and the same atoms of each slab alone, for up to three pairs of endings. The values are those of the pair with the highest work of separation less the cost of its two cuts, which is the potential's less what the bare slabs gain in DFT. Band edges are those of the unstrained bulk crystals in HSE06, plus any spin–orbit shift from r²SCAN in VASP, lined up by the atoms' potentials in each slab's middle, and followed to the interface along any field there.", "check_against_measurements": {"summary": "The valence offsets were compared with published measurements on 103 pairs, whatever face was measured, and the conduction offsets on 40, many of them derived from measured gaps. They were 0.91 and 0.93 eV off (root mean square). Half of the valence offsets were within 0.38 eV, but 19 missed by over 1 eV, and the worst by 3.9 eV. Sorted afterwards, those with a face that is said to be made neutral by a partly filled plane, or with a warning of a field, did no better than predicting no change, and those with a gap of over 6 eV were about 1.2 eV off. The work and the dipole are unchecked. About a fifth of the library was added after this comparison: most of its magnets, ordered alloys and semimetals, every crystal of over 24 atoms, and those with Pr, Nd or a noble gas.", "properties": {"valence offset": {"bar": "missed, with a mean error in a change of 0.92 eV, against a bar of 0.35 and 1.76 for predicting no change", "least_change_taken_as_resolved": "0.95 eV"}, "conduction offset": {"bar": "missed, with a mean error in a change of 0.70 eV, against a bar of 0.35 and 1.42 for predicting no change", "least_change_taken_as_resolved": "0.95 eV"}}}, "known_limit": "Our DFT code often warns that a k-mesh, which is shifted off Γ, lacks the crystal's symmetry. For 107 bulk crystals with that warning, the HSE06 gaps were within 0.1 eV of VASP's. Its effect on the slabs is untested.", "warnings": ["Nothing tests how far the two crystals would react in time, or whether this interface could be grown. Other faces, endings or oxygen contents can give very different values."], "substrate": {"formula": "Rb2CaH4", "space_group": "I4/mmm", "lattice_lengths_A": [4.459, 4.459, 14.713], "face": "(001)", "cells_in_the_ending": 1, "outer_planes_before_relaxing": "RbH, CaH₂ at 2.3 Å", "on_the_relaxed_bare_face": "each element's outermost atom lies at a depth of 0.0 Å for H, 0.1 Å for Rb and 2.3 Å for Ca", "hse06_gap_eV": 4.43, "r2scan_rvv10_gap_without_spin_orbit_coupling_eV": 3.72, "spin_orbit_coupling_included": true, "bare_ionisation_energy_eV": 4.65, "bare_electron_affinity_eV": 0.22}, "film": {"formula": "ZrS2", "space_group": "P-3m1", "lattice_lengths_A": [3.678, 3.678, 5.856], "face": "(0001)", "cells_in_the_ending": 1, "outer_planes_before_relaxing": "S, Zr at 1.4 Å, S at 2.9 Å", "on_the_relaxed_bare_face": "each element's outermost atom lies at a depth of 0.0 Å for S and 1.4 Å for Zr", "note": "The lattice lengths are the unstrained crystal's, and the bare levels the strained film's.", "hse06_gap_eV": 1.67, "r2scan_rvv10_gap_without_spin_orbit_coupling_eV": 1.17, "spin_orbit_coupling_included": true, "bare_ionisation_energy_eV": 6.89, "bare_electron_affinity_eV": 5.21}, "fit": "5 cells of ZrS₂(0001) on 3 of Rb₂CaH₄(001), with [1-100] along [1-10], in 59.6 Å² and 123 atoms; the film is strained by +2.9% and −1.0% in the plane and −0.3% along its normal", "values": {"valence_offset_eV": -0.95, "conduction_offset_eV": -3.71, "work_of_separation_J_per_m2": 0.27, "shortest_distance_across_A": 3.47, "interface_dipole_eV": 1.28, "alignment": "staggered (type II), with the lower conduction edge in ZrS₂ and the higher valence edge in Rb₂CaH₄"}, "standard_errors": {}, "definitions": {"valence_offset_eV": "The film's valence edge less the substrate's.", "conduction_offset_eV": "The film's conduction edge less the substrate's.", "work_of_separation_J_per_m2": "The energy to part the interface into two relaxed slabs, with the film still strained.", "shortest_distance_across_A": "The shortest distance between an atom of the substrate and one of the film.", "interface_dipole_eV": "How far joining raises the film's levels against the substrate's, from where a common vacuum level puts them."}, "search": ["the learned potential PET-MAD, with D3's dispersion, relaxed 32 placings, and has a work of separation of 0.48 J/m² for this one", "Rb₂CaH₄ ends, before relaxing and in one cell of its face, in RbH, CaH₂ at 2.3 Å", "ZrS₂ ends, before relaxing and in one cell of its face, in S, Zr at 1.4 Å, S at 2.9 Å"], "other_endings": [], "bonding": "shortest distance across 3.47 Å (S–H, the film's atom first); contacts within 1.17 times their covalent radii and 0.7 Å of both atoms' shortest: S–Rb 10.1 per nm² at 3.49–3.78 Å", "structure": {"cell_A": [[4.459, 4.459, 0.0], [-8.918, 4.459, 0.0], [0.0, 0.0, 56.0]], "symbols": "H Rb Ca H H Rb H H Rb Ca H H Rb H H Rb Ca H H Rb H H Rb Ca H H Rb H H Rb Ca H H Rb H H Rb Ca H H Rb H H Rb Ca H H Rb H H Rb Ca H H Rb H H Rb Ca H H Rb H S Zr S S Zr S S Zr S S Zr S S Zr S S Zr S S Zr S S Zr S S Zr S S Zr S S Zr S S Zr S S Zr S S Zr S S Zr S S Zr S S Zr S S Zr S S Zr S S Zr S", "substrate_atoms": 63, "positions_from_the_learned_potential_A": [[-4.46, 4.45, 6.66], [-2.23, 6.68, 6.75], [-4.46, 4.46, 8.95], [-6.69, 4.46, 8.97], [-4.46, 2.23, 8.97], [-2.23, 6.69, 11.12], [-4.46, 4.46, 11.25], [-2.23, 6.69, 14.0], [-4.46, 4.46, 14.12], [-2.23, 6.69, 16.3], [-0.0, 6.69, 16.3], [-6.69, 4.46, 16.3], [-4.46, 4.46, 18.48], [-2.23, 6.69, 18.6], [-4.46, 4.46, 21.35], [-2.23, 6.69, 21.48], [-4.44, 4.47, 23.66], [-2.22, 4.46, 23.5], [-4.48, 6.69, 23.48], [-2.17, 6.66, 26.01], [-4.38, 4.49, 25.88], [-4.46, 8.91, 6.66], [-6.69, 6.68, 6.75], [-0.0, 0.0, 8.95], [2.23, 4.46, 8.97], [-4.46, 6.69, 8.97], [2.23, 2.23, 11.12], [-4.46, 8.92, 11.25], [2.23, 2.23, 14.0], [0.0, 0.0, 14.12], [2.23, 2.23, 16.3], [-4.46, 6.69, 16.3], [2.23, 4.46, 16.3], [4.46, 4.46, 18.48], [2.23, 2.23, 18.6], [0.0, 0.0, 21.35], [-6.69, 6.69, 21.48], [-8.9, 4.46, 23.66], [-6.67, 4.44, 23.52], [0.02, 2.23, 23.54], [-6.63, 6.71, 26.02], [-4.45, 8.89, 25.88], [0.0, 4.45, 6.66], [-2.23, 2.22, 6.75], [-0.0, 4.46, 8.95], [-2.23, 4.46, 8.97], [0.0, 2.23, 8.97], [-2.23, 2.23, 11.12], [-0.0, 4.46, 11.25], [-2.23, 2.23, 14.0], [0.0, 4.46, 14.12], [-2.23, 2.23, 16.3], [-0.0, 2.23, 16.3], [-2.23, 4.46, 16.3], [-0.0, 4.46, 18.48], [-2.23, 2.23, 18.6], [0.0, 4.46, 21.35], [-2.23, 2.23, 21.48], [0.03, 4.47, 23.66], [2.25, 4.49, 23.5], [-4.44, 2.24, 23.53], [-2.16, 2.29, 26.0], [0.01, 4.45, 25.88], [1.88, 3.2, 49.34], [-6.43, 5.59, 47.92], [-4.93, 7.09, 46.5], [1.92, 3.23, 43.58], [-6.4, 5.62, 42.15], [-4.9, 7.12, 40.72], [1.92, 3.23, 37.74], [-6.4, 5.62, 36.31], [-4.9, 7.12, 34.89], [1.94, 3.28, 31.94], [-6.37, 5.65, 30.56], [-4.87, 7.14, 29.09], [-0.8, 5.87, 49.34], [-0.19, 3.8, 47.92], [1.31, 5.31, 46.5], [-0.76, 5.91, 43.58], [-0.15, 3.84, 42.15], [1.34, 5.33, 40.72], [-0.76, 5.91, 37.74], [-0.15, 3.84, 36.31], [1.34, 5.33, 34.89], [-0.74, 5.92, 31.96], [-0.12, 3.86, 30.55], [1.36, 5.36, 29.1], [-1.69, 2.31, 49.34], [3.38, 4.69, 47.92], [0.42, 1.74, 46.5], [-1.65, 2.34, 43.58], [3.41, 4.73, 42.15], [0.45, 1.77, 40.72], [-1.65, 2.34, 37.74], [3.41, 4.73, 36.31], [0.45, 1.77, 34.89], [-1.63, 2.36, 31.94], [3.44, 4.75, 30.51], [0.47, 1.79, 29.07], [-7.93, 4.09, 49.34], [-2.87, 6.48, 47.92], [-5.82, 3.52, 46.5], [-7.89, 4.13, 43.58], [-2.83, 6.51, 42.15], [-5.79, 3.55, 40.72], [-7.89, 4.13, 37.74], [-2.83, 6.51, 36.31], [-5.79, 3.55, 34.89], [-7.89, 4.16, 31.94], [-2.78, 6.56, 30.55], [-5.76, 3.6, 29.09], [-4.37, 4.98, 49.34], [-3.76, 2.91, 47.92], [-2.26, 4.41, 46.5], [-4.33, 5.02, 43.58], [-3.72, 2.95, 42.15], [-2.22, 4.44, 40.72], [-4.33, 5.02, 37.74], [-3.72, 2.95, 36.31], [-2.22, 4.44, 34.89], [-4.3, 5.04, 31.94], [-3.68, 2.99, 30.55], [-2.21, 4.49, 29.09]], "relaxed_positions_A": [[-4.46, 4.45, 6.66], [-2.23, 6.68, 6.75], [-4.46, 4.46, 8.95], [-6.69, 4.46, 8.97], [-4.46, 2.23, 8.97], [-2.23, 6.69, 11.12], [-4.46, 4.46, 11.25], [-2.23, 6.69, 14.0], [-4.46, 4.46, 14.12], [-2.23, 6.69, 16.3], [0.0, 6.69, 16.3], [-6.69, 4.46, 16.3], [-4.46, 4.46, 18.48], [-2.23, 6.69, 18.6], [-4.46, 4.46, 21.35], [-2.23, 6.69, 21.48], [-4.45, 4.46, 23.65], [-2.22, 4.46, 23.64], [-4.45, 6.69, 23.63], [-2.22, 6.67, 25.93], [-4.44, 4.48, 25.94], [-4.46, 8.91, 6.66], [-6.69, 6.68, 6.75], [-0.0, 0.0, 8.95], [2.23, 4.46, 8.97], [-4.46, 6.69, 8.97], [2.23, 2.23, 11.12], [-4.46, 8.92, 11.25], [2.23, 2.23, 14.0], [0.0, 0.0, 14.12], [2.23, 2.23, 16.3], [-4.46, 6.69, 16.3], [2.23, 4.46, 16.3], [4.46, 4.46, 18.48], [2.23, 2.23, 18.6], [0.0, 0.0, 21.35], [-6.69, 6.69, 21.48], [-8.91, 4.46, 23.65], [-6.68, 4.46, 23.64], [0.01, 2.24, 23.64], [-6.67, 6.71, 25.94], [-4.44, 8.92, 25.94], [0.0, 4.45, 6.66], [-2.23, 2.22, 6.75], [-0.0, 4.46, 8.95], [-2.23, 4.46, 8.97], [0.0, 2.23, 8.97], [-2.23, 2.23, 11.12], [0.0, 4.46, 11.25], [-2.23, 2.23, 14.0], [0.0, 4.46, 14.12], [-2.23, 2.23, 16.3], [0.0, 2.23, 16.3], [-2.23, 4.46, 16.3], [0.0, 4.46, 18.48], [-2.23, 2.23, 18.6], [0.0, 4.46, 21.35], [-2.23, 2.23, 21.48], [0.01, 4.47, 23.65], [2.24, 4.46, 23.64], [-4.45, 2.24, 23.64], [-2.18, 2.27, 25.95], [0.01, 4.46, 25.93], [1.84, 3.18, 49.33], [-6.46, 5.56, 47.91], [-4.96, 7.07, 46.49], [1.88, 3.21, 43.56], [-6.43, 5.6, 42.14], [-4.93, 7.1, 40.71], [1.88, 3.21, 37.72], [-6.43, 5.6, 36.3], [-4.93, 7.1, 34.87], [1.94, 3.26, 31.88], [-6.37, 5.65, 30.47], [-4.86, 7.14, 29.02], [-0.83, 5.85, 49.33], [-0.22, 3.78, 47.91], [1.28, 5.28, 46.49], [-0.79, 5.89, 43.56], [-0.18, 3.82, 42.14], [1.31, 5.31, 40.71], [-0.79, 5.89, 37.72], [-0.18, 3.82, 36.3], [1.31, 5.31, 34.87], [-0.74, 5.93, 31.88], [-0.13, 3.86, 30.46], [1.37, 5.36, 29.02], [-1.72, 2.29, 49.33], [3.35, 4.67, 47.91], [0.39, 1.72, 46.49], [-1.68, 2.32, 43.56], [3.38, 4.71, 42.14], [0.42, 1.74, 40.71], [-1.68, 2.32, 37.72], [3.38, 4.71, 36.3], [0.42, 1.74, 34.87], [-1.62, 2.37, 31.88], [3.44, 4.75, 30.46], [0.48, 1.79, 29.02], [-7.96, 4.07, 49.33], [-2.9, 6.46, 47.91], [-5.86, 3.5, 46.49], [-7.92, 4.11, 43.56], [-2.86, 6.49, 42.14], [-5.82, 3.53, 40.71], [-7.92, 4.11, 37.72], [-2.86, 6.49, 36.3], [-5.82, 3.53, 34.87], [-7.88, 4.15, 31.89], [-2.8, 6.55, 30.47], [-5.76, 3.59, 29.02], [-4.4, 4.96, 49.33], [-3.79, 2.89, 47.91], [-2.29, 4.39, 46.49], [-4.36, 5.0, 43.56], [-3.75, 2.93, 42.14], [-2.26, 4.42, 40.71], [-4.36, 5.0, 37.72], [-3.75, 2.93, 36.3], [-2.26, 4.42, 34.87], [-4.3, 5.04, 31.89], [-3.69, 2.98, 30.47], [-2.2, 4.47, 29.01]], "largest_force_eV_per_A": 0.031}, "run_times": ["structure search with the learned potential PET-MAD and D3 (123 atoms): 129 s on 16 vCPUs (AMD EPYC).", "r²SCAN+rVV10 potentials and edges of a bulk crystal in our DFT code, 2 runs (3 to 7 atoms): 9 to 11 s each on 16 vCPUs (AMD EPYC, Intel Xeon).", "HSE06 band edges of a bulk crystal in our DFT code, 2 runs (3 to 7 atoms): 8 to 9 s each on 16 vCPUs (AMD EPYC, Intel Xeon).", "r²SCAN+rVV10 relaxation of a slab in our DFT code, 3 runs (60 to 123 atoms): 32 to 578 s each on 16 vCPUs (AMD EPYC, Intel Xeon).", "r²SCAN+rVV10 single point of a slab in our DFT code, 3 runs (60 to 123 atoms): 15 to 95 s each on 16 vCPUs (AMD EPYC)."]}